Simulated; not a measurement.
{"material": "amorphous La₄₃Si₄₃Y₁₄ oxide", "family": "silicate, aluminate and oxynitride glasses", "design": {"Al": 0, "Mg": 0, "Sr": 0, "La": 43, "Y": 14, "Sc": 0, "Ta": 0, "Ti": 0, "nitrogen": 0}, "nominal_atomic_percent": {"La": 15.84, "Si": 15.84, "Y": 5.16, "O": 63.17}, "method": "One small cell of this glass, which a learned potential quenched from the melt. r²SCAN in the DFT code relaxed the atoms without spin, in a cell whose volume the potential had set, and HSE06 was run on the result. A gap lies between a cell's highest filled and lowest empty levels at Γ, so tail and defect states count. The formation energy is from the elements' crystals and O₂ and N₂ molecules, with no correction. The quench is many orders of magnitude faster than any real melt's, and the glass has no hydrogen or pores, so a deposited film may be denser or lighter. This composition may crystallise or unmix when it is really melted.", "check_against_measurements": "None of these values has been checked against measurements.", "atoms_in_the_cell": {"La": 12, "O": 48, "Si": 12, "Y": 4}, "shows_crystalline_order": false, "formation_energy_ev_per_atom": -3.437, "r2scan_gap_ev": 4.343, "hse06_gap_ev": 5.465, "relaxation": {"converged": true, "steps": 8, "energy_change_ev": -0.148, "largest_force_left_ev_per_angstrom": 0.019}, "structure_from_the_learned_potential": {"cubic_cell_side_angstrom": 10.343, "positions_angstrom": {"La": [[0.09, 1.873, 8.925], [6.724, 10.039, 8.472], [2.771, 10.117, 6.176], [3.35, 4.756, 0.378], [3.12, 8.478, 9.878], [4.814, 0.823, 1.815], [1.433, 5.588, 3.878], [6.888, 6.985, 1.434], [8.188, 3.745, 2.915], [7.126, 3.651, 9.215], [3.389, 3.888, 6.532], [10.024, 5.456, 0.186]], "O": [[7.805, 8.498, 6.86], [1.25, 0.79, 4.696], [4.703, 2.757, 0.196], [9.277, 10.175, 1.439], [1.401, 3.438, 5.101], [2.712, 8.691, 3.958], [7.865, 7.952, 3.455], [8.439, 1.249, 7.259], [5.458, 10.194, 6.396], [9.307, 2.402, 5.006], [9.429, 3.974, 8.929], [1.881, 8.235, 7.557], [7.311, 1.657, 2.205], [8.205, 1.636, 10.099], [6.795, 1.997, 5.246], [2.966, 2.507, 8.488], [10.101, 4.882, 2.408], [1.153, 3.07, 0.411], [6.302, 6.411, 5.58], [10.075, 6.89, 7.853], [9.352, 9.692, 9.19], [9.817, 9.114, 4.842], [8.971, 7.634, 0.473], [6.982, 6.164, 8.708], [5.053, 7.402, 3.601], [5.546, 0.064, 3.938], [4.984, 7.971, 8.258], [1.009, 0.461, 7.383], [0.312, 2.251, 2.877], [4.603, 5.116, 8.351], [4.075, 8.926, 1.688], [6.749, 9.94, 0.648], [2.601, 3.735, 2.402], [4.077, 1.813, 5.386], [6.311, 5.171, 3.199], [7.754, 4.865, 0.859], [9.459, 6.403, 4.962], [5.633, 1.975, 8.24], [7.833, 3.873, 6.703], [2.949, 6.599, 2.162], [2.366, 1.08, 1.886], [4.938, 6.584, 0.061], [0.223, 7.663, 2.916], [1.87, 6.219, 9.303], [4.16, 0.307, 9.612], [1.017, 9.031, 0.541], [4.019, 5.205, 4.704], [1.844, 5.69, 6.612]], "Si": [[5.407, 5.888, 4.322], [7.899, 0.702, 1.051], [5.477, 1.046, 5.248], [3.629, 7.897, 2.864], [1.362, 6.676, 7.774], [5.385, 6.485, 8.78], [8.111, 2.377, 6.161], [1.631, 2.546, 1.879], [9.759, 9.03, 0.273], [4.294, 1.885, 9.174], [9.392, 7.748, 4.03], [0.544, 2.218, 4.539]], "Y": [[9.912, 9.153, 7.098], [8.233, 6.083, 6.821], [0.962, 9.788, 2.898], [6.511, 8.6, 5.098]]}}, "structure_relaxed_by_dft": {"cubic_cell_side_angstrom": 10.343, "positions_angstrom": {"La": [[0.076, 1.898, 8.949], [6.735, 10.04, 8.469], [2.753, 10.113, 6.151], [3.337, 4.678, 0.311], [3.107, 8.467, 9.868], [4.787, 0.841, 1.843], [1.467, 5.552, 3.874], [6.873, 7.019, 1.462], [8.243, 3.785, 2.932], [7.128, 3.663, 9.22], [3.411, 3.914, 6.567], [10.035, 5.514, 0.195]], "O": [[7.821, 8.486, 6.83], [1.236, 0.762, 4.669], [4.756, 2.721, 0.214], [9.249, 10.192, 1.44], [1.39, 3.413, 5.154], [2.699, 8.694, 3.895], [7.897, 7.98, 3.476], [8.424, 1.264, 7.289], [5.476, 10.16, 6.414], [9.31, 2.37, 5.039], [9.413, 4.014, 8.92], [1.891, 8.256, 7.557], [7.288, 1.69, 2.22], [8.209, 1.672, 10.121], [6.777, 1.962, 5.267], [2.991, 2.637, 8.593], [10.148, 4.863, 2.408], [1.104, 3.08, 0.436], [6.291, 6.42, 5.581], [10.099, 6.902, 7.815], [9.34, 9.727, 9.179], [9.93, 9.005, 4.862], [8.902, 7.676, 0.437], [7.002, 6.164, 8.707], [5.027, 7.404, 3.603], [5.484, 0.082, 3.961], [5.001, 7.967, 8.322], [1.054, 0.499, 7.385], [0.3, 2.299, 2.908], [4.652, 5.107, 8.309], [4.133, 8.907, 1.656], [6.717, 9.996, 0.643], [2.619, 3.701, 2.381], [4.064, 1.8, 5.476], [6.345, 5.221, 3.187], [7.799, 4.918, 0.879], [9.423, 6.317, 4.918], [5.621, 1.968, 8.23], [7.806, 3.868, 6.672], [2.918, 6.621, 2.123], [2.302, 1.057, 1.866], [4.944, 6.506, 0.069], [0.199, 7.602, 2.876], [1.904, 6.217, 9.253], [4.106, 0.316, 9.582], [0.972, 8.99, 0.528], [4.047, 5.164, 4.679], [1.871, 5.745, 6.549]], "Si": [[5.412, 5.889, 4.317], [7.873, 0.74, 1.064], [5.455, 1.027, 5.293], [3.629, 7.898, 2.822], [1.386, 6.692, 7.739], [5.408, 6.468, 8.795], [8.091, 2.366, 6.163], [1.606, 2.537, 1.884], [9.719, 9.055, 0.261], [4.302, 1.89, 9.179], [9.413, 7.684, 4.032], [0.541, 2.205, 4.559]], "Y": [[9.944, 9.156, 7.106], [8.249, 6.077, 6.825], [0.916, 9.737, 2.9], [6.513, 8.596, 5.098]]}}, "run_times": ["a learned potential's quench at 7 K/ps in LAMMPS, 4 melts to a run, 4 runs (399 to 402 atoms): 3,776 to 4,714 s each on 4 vCPUs (AMD EPYC).", "a learned potential's quench of 6 small cells in LAMMPS (79 atoms): 317 s on 4 vCPUs (AMD EPYC).", "r²SCAN relaxation, 6 runs (76 to 79 atoms): 35 to 149 s each on 16 vCPUs (AMD EPYC, Intel Xeon).", "r²SCAN single point, 6 runs (76 to 79 atoms): 7 to 12 s each on 16 vCPUs (AMD EPYC, Intel Xeon).", "HSE06 single point, 6 runs (76 to 79 atoms): 18 to 42 s each on 16 vCPUs (AMD EPYC, Intel Xeon)."]}